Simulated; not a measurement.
{"formula": "Sr5Mg2Sb5F", "space_group": "Cmcm", "property": "orbital make-up of the electronic states", "method": {"name": "r²SCAN+rVV10, with Löwdin's projections of the states", "program": "our DFT code", "known_error": "In our tests on 61 crystals, our DFT code and VASP agreed within 0.05 eV on a centre and 1 point on a share nine times in ten, but another choice of orbitals often changes a share by 10 to 60% of itself, and typically moves a centre by 0.1 eV, or by 0.3 for an early metal's d and 0.7 for a metal's p."}, "notes": ["Our DFT code projects the states on free atoms' orbitals, made orthogonal by Löwdin's method, and our own script averages over energy, so counts and shares are approximate.", "A shell's centre is the mean energy of the middle 80% of its filled states, over all its element's atoms, and its marks are the means around their 10% and 90% points. Its count includes its share of the bonds, so a formally empty shell has one too.", "What a shell has below the lowest energy that is counted, as in the 2s bands of N, O and F, is left out, so its count can be short.", "Energies are from the Fermi level, and states are counted down to −12 eV, or −17 for Sb 5s. A shell may have gaps between its marks, so its centre is a mean and needn't be a level. Weight in a distant band can pull a mark far out, and the centre too.", "Densities of states are of both spins, and are converged to about 5%, except beside narrow peaks and in dips. Those at the Fermi level are averaged over about 0.1 eV, so beside a steep edge they take in its tail.", "The rest of the states lies in shells that aren't named, such as most elements' outer s, or in no orbital, as between the atoms. Most metals' empty p shells aren't projected on, so their neighbours' counts and shares take in part of that weight.", "The empty d shell of Sr is projected on for the shares, and not for the counts.", "The d shell of Sr is wide enough to take in part of the neighbours' states, so its weight at the Fermi level can be too high.", "These states are calculated without spin–orbit coupling, which would split Sb 5p."], "caution": "The crystal's structure or ground state is in some doubt; see the notes after the results.", "structure": {"cell": {"a": 4.774, "b": 22.218, "c": 14.769}, "sites": [["Sr", "4a", 0, 0, 0], ["Sr", "4c", 0, 0.0968, 0.25], ["Sr", "4c", 0, 0.8997, 0.25], ["Sr", "8f", 0, 0.2724, 0.1218], ["Mg", "8f", 0, 0.3672, 0.5841], ["Sb", "4c", 0, 0.7049, 0.25], ["Sb", "8f", 0, 0.1499, 0.516], ["Sb", "8f", 0, 0.4935, 0.6545], ["F", "4c", 0, 0.3451, 0.25]], "relaxed_in": "r²SCAN+rVV10", "starting_structure": "a guess, made by putting other elements into another crystal's structure, and relaxing or resizing it with learned potentials"}, "values": {"filled_shells": {"Sb 5s": {"electrons_per_atom": 1.8, "centre_eV": -8.77, "lower_mark_eV": -10.2, "upper_mark_eV": -7.0}, "Sb 5p": {"electrons_per_atom": 4.7, "centre_eV": -1.88, "lower_mark_eV": -3.5, "upper_mark_eV": -0.8}, "F 2p": {"electrons_per_atom": 5.8, "centre_eV": -6.28, "lower_mark_eV": -6.4, "upper_mark_eV": -6.2}}, "states_at_the_fermi_level_per_eV_per_atom": 0.043, "mean_states_per_eV_per_atom_in_ranges_from_the_fermi_level": {"−1.5 to 0 eV": 0.54, "−0.3 to 0 eV": 0.1, "0 to 0.3 eV": 0.037, "0 to 1.5 eV": 0.078}, "shares_at_the_fermi_level_percent": {"Sb 5p": 65, "Sr 4d": 27, "Sb 5s": 3, "the rest": 4}, "states_at_the_fermi_level_per_eV_per_atom_of_its_element": {"Sr 4d": 0.031, "Sb 5s": 0.004, "Sb 5p": 0.074, "F 2p": 0.0}}, "ground_state": {"method": "r²SCAN+rVV10", "program": "our DFT code", "energy_above_hull_meV_per_atom": 0, "magnetic_order": "none"}, "notes_on_the_results": {"notes": ["Within 1.5 eV of the Fermi level the density of states, per eV and atom and averaged over about 0.1 eV, is highest (0.99) at −1.30 eV. It stays above half of that from −2.53 to −0.78 eV, which reaches beyond those 1.5 eV. Within 1.5 eV of the Fermi level it is lowest (0.030) at +0.05 eV.", "The remaining notes are on the crystal's structure and ground state.", "The ground state's bands, in r²SCAN+rVV10, touch or overlap only slightly, and that functional can close a real gap."]}, "run_times": {"this_property": ["Our DFT code, r²SCAN+rVV10 single point with density of states, 2 runs (26 atoms, 192 k-points, 980-point k-mesh for the density of states): 4.1 to 4.3 min each on 16 vCPUs (AMD EPYC).", "Of these, the runs added for the analysis of the shells (methods run: r²SCAN+rVV10) used 70 vCPU-minutes.", "Of these, the runs added for the analysis of the Fermi level (methods run: r²SCAN+rVV10) used 66 vCPU-minutes.", "A calculation may also rest on runs that weren't added for it."]}}